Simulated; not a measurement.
{"formula": "Y2Pd2O5", "space_group": "P4_2/m", "property": "phonon spectrum", "method": {"name": "harmonic phonons by finite displacements in r²SCAN", "program": "The DFT code for the forces and phonopy 4.13 for the interpolation, with our own scripts for the force constants and sums", "known_error": "In our tests of r²SCAN on insulators without moments, the highest optical frequency at Γ, without any longitudinal shift, was typically 1.3% from the measured one (91 crystals) and the entropy at 298 K 1.2% (62), with nine in ten within about 6 and 4%, but one soft polar mode was 30% too low."}, "notes": ["The force constants are from frozen waves at 6 distinct wavevectors, on a superlattice that is at least 10 Å across.", "The LO–TO splitting is from Born charges and ε∞ found by perturbation theory with r²SCAN.", "The optical frequencies at Γ are without the shift of the longitudinal modes.", "The sums over the modes are given whether or not the crystal survives to each temperature, and leave out anharmonicity and thermal expansion.", "An instability between the calculated wavevectors could be missed, as could a weak one to a uniform strain.", "The Debye temperature is that of a Debye spectrum with the same mean frequency, and can lie far from the usual one, which rests on the sound waves.", "The dispersion's lines are in the reciprocal axes of the conventional cell, and run from Γ up to the wave that doubles the primitive cell. A point with * is interpolated, which is least sure for the lowest branches, and can make a real mode imaginary. At ζ = 0 the longitudinal modes have their shift for that direction.", "The remaining notes are on the crystal's structure and ground state.", "In our tests on compounds of Rh, Ir, Pd, Pt or Au with oxygen or a halogen, the gap in r²SCAN was typically 30 to 50% narrower than HSE06's, which may itself be too wide."], "structure": {"cell": {"a": 6.405, "c": 5.465}, "sites": [["Y", "4j", 0.1028, 0.2557, 0], ["Pd", "4j", 0.4046, 0.703, 0], ["O", "2e", 0, 0, 0.25], ["O", "8k", 0.1891, 0.6064, 0.2415]], "relaxed_in": "r²SCAN", "starting_structure": "a guess, made by putting other elements into another crystal's structure, and relaxing or resizing it with learned potentials"}, "values": {"has_imaginary_modes": false, "highest_frequency_cm-1": 647, "optical_frequencies_at_gamma_cm-1": [112, 112, 121, 121, 122, 125, 140, 155, 155, 159, 161, 161, 175, 177, 186, 200, 201, 201, 206, 253, 260, 265, 281, 281, 319, 342, 342, 358, 372, 372, 390, 399, 451, 456, 456, 463, 463, 468, 524, 524, 530, 530, 565, 566, 566, 579, 582, 584, 608, 608, 619], "highest_longitudinal_frequency_at_gamma_cm-1": 647, "frequencies_at_zone_boundary_cm-1": {"Z": [55, 55, 105, 105, 127, 127, 135, 135, 146, 146, 151, 151, 166, 166, 169, 169, 185, 185, 203, 203, 208, 208, 241, 241, 292, 292, 311, 311, 323, 323, 376, 376, 410, 410, 432, 432, 476, 476, 484, 484, 492, 492, 516, 516, 525, 525, 567, 567, 582, 582, 583, 583, 634, 634], "X": [59, 65, 70, 78, 110, 120, 129, 134, 136, 147, 148, 157, 159, 165, 166, 173, 182, 191, 192, 200, 207, 215, 227, 239, 260, 275, 299, 314, 347, 357, 363, 373, 389, 392, 400, 434, 460, 462, 465, 483, 497, 500, 534, 541, 556, 564, 578, 579, 579, 581, 584, 607, 611, 621], "M": [59, 81, 85, 85, 108, 117, 117, 122, 140, 140, 148, 153, 164, 177, 177, 181, 181, 181, 203, 203, 206, 214, 229, 238, 253, 287, 287, 288, 358, 372, 377, 377, 394, 394, 394, 424, 442, 453, 453, 485, 485, 522, 527, 548, 559, 559, 559, 567, 582, 582, 590, 602, 620, 620], "R": [90, 94, 101, 115, 118, 121, 137, 144, 145, 145, 149, 149, 154, 155, 171, 176, 184, 195, 196, 199, 209, 214, 238, 238, 265, 296, 298, 319, 326, 346, 357, 357, 414, 423, 434, 440, 464, 474, 486, 487, 491, 491, 508, 527, 530, 540, 565, 574, 577, 580, 588, 593, 614, 615], "A": [96, 96, 124, 124, 127, 127, 137, 137, 143, 143, 150, 150, 153, 153, 161, 161, 198, 198, 201, 201, 210, 210, 237, 237, 269, 269, 318, 318, 338, 338, 354, 354, 424, 424, 430, 430, 461, 461, 473, 473, 508, 508, 518, 518, 544, 544, 567, 567, 585, 585, 592, 592, 600, 600]}, "dispersion_cm-1": {"(ζ, 0, 0)": {"ζ = 0": [0, 0, 0, 112, 112, 121, 122, 125, 136, 140, 155, 159, 161, 161, 165, 175, 177, 186, 200, 201, 205, 217, 253, 260, 265, 281, 281, 319, 342, 358, 367, 372, 372, 390, 399, 451, 456, 463, 463, 468, 503, 524, 530, 530, 565, 566, 566, 569, 579, 583, 584, 608, 619, 620], "ζ = 1/4*": [28, 39, 72, 92, 104, 117, 118, 139, 142, 148, 152, 154, 158, 162, 162, 174, 179, 186, 198, 205, 207, 215, 242, 248, 259, 278, 294, 316, 344, 357, 366, 372, 382, 390, 397, 442, 459, 461, 463, 478, 500, 509, 532, 537, 559, 565, 574, 574, 579, 582, 583, 609, 614, 621], "ζ = 1/2": [59, 65, 70, 78, 110, 120, 129, 134, 136, 147, 148, 157, 159, 165, 166, 173, 182, 191, 192, 200, 207, 215, 227, 239, 260, 275, 299, 314, 347, 357, 363, 373, 389, 392, 400, 434, 460, 462, 465, 483, 497, 500, 534, 541, 556, 564, 578, 579, 579, 581, 584, 607, 611, 621]}, "(ζ, ζ, 0)": {"ζ = 0": [0, 0, 0, 112, 112, 121, 122, 125, 136, 140, 155, 159, 161, 161, 165, 175, 177, 186, 200, 201, 205, 217, 253, 260, 265, 281, 281, 319, 342, 358, 367, 372, 372, 390, 399, 451, 456, 463, 463, 468, 503, 524, 530, 530, 565, 566, 566, 569, 579, 583, 584, 608, 619, 620], "ζ = 1/4*": [39, 49, 87, 87, 101, 113, 127, 136, 142, 144, 153, 154, 155, 167, 168, 172, 180, 185, 196, 199, 210, 223, 230, 242, 258, 281, 292, 309, 352, 357, 373, 379, 386, 388, 398, 442, 445, 455, 476, 480, 481, 517, 528, 550, 554, 563, 567, 575, 576, 582, 587, 609, 615, 621], "ζ = 1/2": [59, 81, 85, 85, 108, 117, 117, 122, 140, 140, 148, 153, 164, 177, 177, 181, 181, 181, 203, 203, 206, 214, 229, 238, 253, 287, 287, 288, 358, 372, 377, 377, 394, 394, 394, 424, 442, 453, 453, 485, 485, 522, 527, 548, 559, 559, 559, 567, 582, 582, 590, 602, 620, 620]}, "(0, 0, ζ)": {"ζ = 0": [0, 0, 0, 112, 112, 121, 121, 125, 140, 146, 155, 155, 159, 161, 161, 175, 177, 186, 200, 201, 201, 205, 253, 260, 265, 281, 281, 334, 342, 342, 372, 372, 390, 392, 399, 451, 456, 456, 463, 463, 474, 524, 524, 530, 530, 565, 566, 566, 579, 584, 608, 608, 619, 647], "ζ = 1/4*": [35, 35, 103, 110, 110, 121, 121, 130, 138, 153, 154, 158, 158, 167, 170, 170, 178, 191, 191, 191, 197, 224, 243, 251, 284, 284, 284, 327, 327, 348, 368, 390, 390, 393, 427, 446, 446, 458, 473, 473, 486, 518, 519, 521, 521, 564, 566, 566, 574, 584, 597, 597, 623, 643], "ζ = 1/2": [55, 55, 105, 105, 127, 127, 135, 135, 146, 146, 151, 151, 166, 166, 169, 169, 185, 185, 203, 203, 208, 208, 241, 241, 292, 292, 311, 311, 323, 323, 376, 376, 410, 410, 432, 432, 476, 476, 484, 484, 492, 492, 516, 516, 525, 525, 567, 567, 582, 582, 583, 583, 634, 634]}}, "density_of_states": {"bin_width_cm-1": 40, "percent_of_modes": [0, 3, 7, 14, 13, 7, 4, 5, 5, 5, 4, 7, 6, 6, 10, 5, 0]}, "mean_frequency_cm-1": 328, "mean_frequency_by_element_cm-1": {"Y": 170, "Pd": 206, "O": 441}, "debye_temperature_of_the_mean_frequency_K": 630, "widest_gap_cm-1": 0, "zero_point_energy_meV_per_atom": 61.1, "vibrational_free_energy_meV_per_atom": {"50 K": 61, "100 K": 59, "200 K": 49, "298 K": 32, "600 K": -59, "1000 K": -236}, "vibrational_entropy_J_per_K_mol_atoms": {"50 K": 1.3, "100 K": 5.2, "200 K": 13.6, "298 K": 20.8, "600 K": 36.1, "1000 K": 48.3}, "isochoric_heat_capacity_J_per_K_mol_atoms": {"50 K": 3.1, "100 K": 8.6, "200 K": 16.0, "298 K": 19.7, "600 K": 23.4, "1000 K": 24.4}, "isochoric_specific_heat_at_298_K_J_per_g_K": 0.378, "mean_on_site_force_constant_N_per_m": {"Y": 181, "Pd": 368, "O": 200}, "rms_displacement_along_one_axis_at_298_K_Å": {"Y": 0.074, "Pd": 0.063, "O": 0.08}, "rms_displacement_along_one_axis_at_0_K_Å": {"Y": 0.037, "Pd": 0.032, "O": 0.054}, "rms_displacement_by_axis_at_298_K_Å": {"Y": {"c": 0.075, "perpendicular to c": 0.073}, "Pd": {"c": 0.059, "perpendicular to c": 0.065}, "O": {"c": 0.076, "perpendicular to c": 0.081}}}, "ground_state": {"method": "r²SCAN", "program": "dft", "energy_above_hull_meV_per_atom": 3, "magnetic_order": "none"}, "notes_on_the_results": {"notes": ["The zone's boundary is listed only where a wave doubles the cell. The softest mode there has 49% of its kinetic energy on Y, 30% on Pd and 21% on O, and moves the atoms mostly perpendicular to c.", "The spectrum has no gap wider than 6 cm⁻¹."]}, "run_times": {"this_property": ["r²SCAN single point (18 atoms, 128 k-points): 20 s on 4 vCPUs (AMD EPYC).", "r²SCAN single point, 68 runs: from 14 s (18 atoms, 128 k-points) to 43 s (36 atoms, 64 k-points) on 16 vCPUs (AMD EPYC), summing to 33 min.", "r²SCAN DFPT permittivity and Born charges with their ground state (18 atoms, 72 k-points, further k-points of its own for the field's response): 24 s on 16 vCPUs (AMD EPYC).", "phonopy, phonon spectrum and thermal properties from given force constants (18 atoms): 4 s on 4 vCPUs (AMD EPYC).", "phonopy, phonon density of states from given force constants (18 atoms): 3 s on 4 vCPUs (AMD EPYC).", "phonopy, phonon dispersion from given force constants (18 atoms): 2 s on 4 vCPUs (AMD EPYC).", "Together these used 9.0 vCPU-hours."]}}